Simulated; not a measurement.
{"formula": "BaSe2F10", "space_group": "C2/c", "property": "infrared spectrum", "method": {"name": "r²SCAN+rVV10, from the harmonic vibrations at Γ and the Born charges, with the response to a field in r²SCAN", "program": "dft", "known_error": "In our tests of r²SCAN on 200 measured infrared and Raman lines of 41 crystals, half of the frequencies were within 1.6% and nine in ten within 7%, soft ones worst, but no intensity was compared with a measurement."}, "notes": ["By symmetry, the optical modes are 19Ag + 20Bg, seen in Raman spectra alone; and 18Au + 18Bu, seen in infrared spectra alone.", "Only a few kinds of bond are examined in naming a mode's motion, so it may also stretch others.", "The lines are at their harmonic, transverse frequencies. Stability away from Γ wasn't calculated. Intensities are areas, averaged over directions and for a mole of the formula as it's written. A relative one has the largest as 100, and is null where symmetry forbids the line. Brackets give the direction of the field that is absorbed. Only the main shares of the kinetic energy are given.", "The remaining notes are on the crystal's structure and ground state.", "The gap of a halide in r²SCAN+rVV10 is typically 25 to 35% too narrow, by our tests."], "structure": {"cell": {"a": 16.616, "b": 4.703, "c": 10.054, "beta": 112.97}, "sites": [["Ba", "4e", 0, 0.0431, 0.25], ["Se", "8f", 0.1563, 0.4237, 0.5705], ["F", "8f", 0.058, 0.2469, 0.5496], ["F", "8f", 0.0783, 0.4422, 0.8786], ["F", "8f", 0.112, 0.2989, 0.1521], ["F", "8f", 0.1699, 0.0979, 0.4744], ["F", "8f", 0.1985, 0.2433, 0.7399]], "relaxed_in": "r²SCAN+rVV10", "starting_structure": "a guess, made by putting other elements into another crystal's structure, and relaxing or resizing it with learned potentials"}, "values": {"infrared_active_lines": 36, "strongest_line_cm-1": 334, "its_intensity_km_per_mol": 898, "total_intensity_km_per_mol": 4237, "highest_polar_longitudinal_frequency_cm-1": 662, "lines": [{"frequency_cm-1": 34, "symmetry": "Bg", "relative_intensity": null, "raman_active": true, "kinetic_energy": "Ba 39%, F 33%, Se 28%"}, {"frequency_cm-1": 53, "symmetry": "Ag", "relative_intensity": null, "raman_active": true, "kinetic_energy": "F 49%, Se 35%, Ba 16%", "motion": "shifts SeF₅ groups"}, {"frequency_cm-1": 61, "symmetry": "Bu (⊥ b)", "relative_intensity": 0, "raman_active": false, "kinetic_energy": "F 64%, Se 26%"}, {"frequency_cm-1": 69, "symmetry": "Bg", "relative_intensity": null, "raman_active": true, "kinetic_energy": "F 51%, Se 36%", "motion": "shifts SeF₅ groups"}, {"frequency_cm-1": 75, "symmetry": "Ag", "relative_intensity": null, "raman_active": true, "kinetic_energy": "F 60%, Ba 26%"}, {"frequency_cm-1": 77, "symmetry": "Bg", "relative_intensity": null, "raman_active": true, "kinetic_energy": "Ba 56%, F 23%, Se 21%"}, {"frequency_cm-1": 78, "symmetry": "Ag", "relative_intensity": null, "raman_active": true, "kinetic_energy": "F 40%, Ba 34%, Se 25%", "motion": "shifts SeF₅ groups"}, {"frequency_cm-1": 80, "symmetry": "Au (∥ b)", "relative_intensity": 1, "raman_active": false, "kinetic_energy": "F 70%, Se 22%", "motion": "shifts SeF₅ groups"}, {"frequency_cm-1": 85, "symmetry": "Bu (⊥ b)", "relative_intensity": 2, "raman_active": false, "kinetic_energy": "F 72%, Se 16%"}, {"frequency_cm-1": 88, "symmetry": "Bg", "relative_intensity": null, "raman_active": true, "kinetic_energy": "F 69%, Se 18%", "motion": "shifts SeF₅ groups"}, {"frequency_cm-1": 89, "symmetry": "Au (∥ b)", "relative_intensity": 4, "raman_active": false, "kinetic_energy": "F 41%, Ba 36%, Se 24%"}, {"frequency_cm-1": 98, "symmetry": "Au (∥ b)", "relative_intensity": 0, "raman_active": false, "kinetic_energy": "F 53%, Se 45%", "motion": "shifts SeF₅ groups"}, {"frequency_cm-1": 102, "symmetry": "Bu (⊥ b)", "relative_intensity": 10, "raman_active": false, "kinetic_energy": "Ba 55%, F 40%"}, {"frequency_cm-1": 108, "symmetry": "Bu (⊥ b)", "relative_intensity": 4, "raman_active": false, "kinetic_energy": "F 73%", "motion": "turns SeF₅ groups"}, {"frequency_cm-1": 109, "symmetry": "Au (∥ b)", "relative_intensity": 2, "raman_active": false, "kinetic_energy": "F 95%", "motion": "turns SeF₅ groups"}, {"frequency_cm-1": 114, "symmetry": "Bg", "relative_intensity": null, "raman_active": true, "kinetic_energy": "F 63%, Ba 23%"}, {"frequency_cm-1": 116, "symmetry": "Ag", "relative_intensity": null, "raman_active": true, "kinetic_energy": "F 80%", "motion": "turns SeF₅ groups"}, {"frequency_cm-1": 121, "symmetry": "Ag", "relative_intensity": null, "raman_active": true, "kinetic_energy": "F 64%, Se 31%", "motion": "shifts SeF₅ groups"}, {"frequency_cm-1": 130, "symmetry": "Ag", "relative_intensity": null, "raman_active": true, "kinetic_energy": "F 67%, Se 26%"}, {"frequency_cm-1": 131, "symmetry": "Bg", "relative_intensity": null, "raman_active": true, "kinetic_energy": "F 79%", "motion": "turns SeF₅ groups"}, {"frequency_cm-1": 132, "symmetry": "Bu (⊥ b)", "relative_intensity": 5, "raman_active": false, "kinetic_energy": "F 64%, Ba 32%"}, {"frequency_cm-1": 134, "symmetry": "Au (∥ b)", "relative_intensity": 2, "raman_active": false, "kinetic_energy": "F 91%", "motion": "turns SeF₅ groups"}, {"frequency_cm-1": 140, "symmetry": "Bg", "relative_intensity": null, "raman_active": true, "kinetic_energy": "F 62%, Ba 28%"}, {"frequency_cm-1": 142, "symmetry": "Au (∥ b)", "relative_intensity": 2, "raman_active": false, "kinetic_energy": "F 63%, Se 23%", "motion": "turns SeF₅ groups"}, {"frequency_cm-1": 147, "symmetry": "Ag", "relative_intensity": null, "raman_active": true, "kinetic_energy": "F 97%", "motion": "turns SeF₅ groups"}, {"frequency_cm-1": 148, "symmetry": "Bg", "relative_intensity": null, "raman_active": true, "kinetic_energy": "F 75%", "motion": "turns SeF₅ groups"}, {"frequency_cm-1": 156, "symmetry": "Bu (⊥ b)", "relative_intensity": 3, "raman_active": false, "kinetic_energy": "F 73%, Ba 19%", "motion": "turns SeF₅ groups"}, {"frequency_cm-1": 190, "symmetry": "Bg", "relative_intensity": null, "raman_active": true, "kinetic_energy": "F 97%", "motion": "bends SeF₅ groups"}, {"frequency_cm-1": 197, "symmetry": "Au (∥ b)", "relative_intensity": 0, "raman_active": false, "kinetic_energy": "F 97%", "motion": "bends SeF₅ groups"}, {"frequency_cm-1": 203, "symmetry": "Bu (⊥ b)", "relative_intensity": 0, "raman_active": false, "kinetic_energy": "F 98%", "motion": "bends SeF₅ groups"}, {"frequency_cm-1": 205, "symmetry": "Ag", "relative_intensity": null, "raman_active": true, "kinetic_energy": "F 94%", "motion": "bends SeF₅ groups"}, {"frequency_cm-1": 223, "symmetry": "Ag", "relative_intensity": null, "raman_active": true, "kinetic_energy": "F 94%", "motion": "bends SeF₅ groups"}, {"frequency_cm-1": 236, "symmetry": "Bg", "relative_intensity": null, "raman_active": true, "kinetic_energy": "F 99%", "motion": "bends SeF₅ groups"}, {"frequency_cm-1": 240, "symmetry": "Bu (⊥ b)", "relative_intensity": 0, "raman_active": false, "kinetic_energy": "F 94%", "motion": "bends SeF₅ groups"}, {"frequency_cm-1": 243, "symmetry": "Au (∥ b)", "relative_intensity": 0, "raman_active": false, "kinetic_energy": "F 98%", "motion": "bends SeF₅ groups"}, {"frequency_cm-1": 247, "symmetry": "Au (∥ b)", "relative_intensity": 1, "raman_active": false, "kinetic_energy": "F 95%", "motion": "bends SeF₅ groups"}, {"frequency_cm-1": 248, "symmetry": "Bu (⊥ b)", "relative_intensity": 2, "raman_active": false, "kinetic_energy": "F 96%", "motion": "bends SeF₅ groups"}, {"frequency_cm-1": 250, "symmetry": "Ag", "relative_intensity": null, "raman_active": true, "kinetic_energy": "F 98%", "motion": "bends SeF₅ groups"}, {"frequency_cm-1": 258, "symmetry": "Bg", "relative_intensity": null, "raman_active": true, "kinetic_energy": "F 97%", "motion": "bends SeF₅ groups"}, {"frequency_cm-1": 270, "symmetry": "Au (∥ b)", "relative_intensity": 0, "raman_active": false, "kinetic_energy": "F 96%", "motion": "bends SeF₅ groups"}, {"frequency_cm-1": 283, "symmetry": "Bg", "relative_intensity": null, "raman_active": true, "kinetic_energy": "F 99%", "motion": "bends SeF₅ groups"}, {"frequency_cm-1": 288, "symmetry": "Ag", "relative_intensity": null, "raman_active": true, "kinetic_energy": "F 99%", "motion": "bends SeF₅ groups"}, {"frequency_cm-1": 290, "symmetry": "Bu (⊥ b)", "relative_intensity": 6, "raman_active": false, "kinetic_energy": "F 95%", "motion": "bends SeF₅ groups"}, {"frequency_cm-1": 318, "symmetry": "Bu (⊥ b)", "relative_intensity": 12, "raman_active": false, "kinetic_energy": "F 67%, Se 33%", "motion": "bends SeF₅ groups"}, {"frequency_cm-1": 320, "symmetry": "Ag", "relative_intensity": null, "raman_active": true, "kinetic_energy": "F 66%, Se 34%", "motion": "bends SeF₅ groups"}, {"frequency_cm-1": 325, "symmetry": "Au (∥ b)", "relative_intensity": 13, "raman_active": false, "kinetic_energy": "F 67%, Se 33%", "motion": "bends SeF₅ groups"}, {"frequency_cm-1": 333, "symmetry": "Bg", "relative_intensity": null, "raman_active": true, "kinetic_energy": "F 63%, Se 36%", "motion": "bends SeF₅ groups"}, {"frequency_cm-1": 334, "symmetry": "Bu (⊥ b)", "relative_intensity": 100, "raman_active": false, "kinetic_energy": "F 65%, Se 35%", "motion": "stretches Se–F antisymmetrically"}, {"frequency_cm-1": 346, "symmetry": "Bg", "relative_intensity": null, "raman_active": true, "kinetic_energy": "F 70%, Se 30%", "motion": "stretches Se–F antisymmetrically"}, {"frequency_cm-1": 371, "symmetry": "Au (∥ b)", "relative_intensity": 54, "raman_active": false, "kinetic_energy": "F 70%, Se 30%", "motion": "bends SeF₅ groups"}, {"frequency_cm-1": 382, "symmetry": "Bu (⊥ b)", "relative_intensity": 18, "raman_active": false, "kinetic_energy": "F 79%, Se 21%", "motion": "bends SeF₅ groups"}, {"frequency_cm-1": 389, "symmetry": "Ag", "relative_intensity": null, "raman_active": true, "kinetic_energy": "F 78%, Se 22%", "motion": "bends SeF₅ groups"}, {"frequency_cm-1": 394, "symmetry": "Ag", "relative_intensity": null, "raman_active": true, "kinetic_energy": "F 83%, Se 17%", "motion": "bends SeF₅ groups"}, {"frequency_cm-1": 398, "symmetry": "Bg", "relative_intensity": null, "raman_active": true, "kinetic_energy": "F 91%", "motion": "bends SeF₅ groups"}, {"frequency_cm-1": 402, "symmetry": "Au (∥ b)", "relative_intensity": 13, "raman_active": false, "kinetic_energy": "F 98%", "motion": "bends SeF₅ groups"}, {"frequency_cm-1": 406, "symmetry": "Bg", "relative_intensity": null, "raman_active": true, "kinetic_energy": "F 95%", "motion": "bends SeF₅ groups"}, {"frequency_cm-1": 408, "symmetry": "Bu (⊥ b)", "relative_intensity": 6, "raman_active": false, "kinetic_energy": "F 92%", "motion": "bends SeF₅ groups"}, {"frequency_cm-1": 414, "symmetry": "Au (∥ b)", "relative_intensity": 19, "raman_active": false, "kinetic_energy": "F 93%", "motion": "bends SeF₅ groups"}, {"frequency_cm-1": 414, "symmetry": "Ag", "relative_intensity": null, "raman_active": true, "kinetic_energy": "F 99%", "motion": "bends SeF₅ groups"}, {"frequency_cm-1": 426, "symmetry": "Bu (⊥ b)", "relative_intensity": 56, "raman_active": false, "kinetic_energy": "F 82%, Se 18%", "motion": "stretches Se–F antisymmetrically"}, {"frequency_cm-1": 445, "symmetry": "Ag", "relative_intensity": null, "raman_active": true, "kinetic_energy": "F 78%, Se 22%", "motion": "stretches Se–F antisymmetrically"}, {"frequency_cm-1": 459, "symmetry": "Bg", "relative_intensity": null, "raman_active": true, "kinetic_energy": "F 92%", "motion": "stretches Se–F antisymmetrically"}, {"frequency_cm-1": 476, "symmetry": "Ag", "relative_intensity": null, "raman_active": true, "kinetic_energy": "F 97%", "motion": "stretches Se–F antisymmetrically"}, {"frequency_cm-1": 478, "symmetry": "Bu (⊥ b)", "relative_intensity": 9, "raman_active": false, "kinetic_energy": "F 95%", "motion": "stretches Se–F antisymmetrically"}, {"frequency_cm-1": 479, "symmetry": "Bg", "relative_intensity": null, "raman_active": true, "kinetic_energy": "F 75%, Se 25%", "motion": "stretches Se–F antisymmetrically"}, {"frequency_cm-1": 479, "symmetry": "Au (∥ b)", "relative_intensity": 0, "raman_active": false, "kinetic_energy": "F 98%", "motion": "stretches Se–F antisymmetrically"}, {"frequency_cm-1": 486, "symmetry": "Au (∥ b)", "relative_intensity": 46, "raman_active": false, "kinetic_energy": "F 86%", "motion": "stretches Se–F antisymmetrically"}, {"frequency_cm-1": 520, "symmetry": "Bu (⊥ b)", "relative_intensity": 50, "raman_active": false, "kinetic_energy": "F 89%", "motion": "stretches Se–F antisymmetrically"}, {"frequency_cm-1": 548, "symmetry": "Bg", "relative_intensity": null, "raman_active": true, "kinetic_energy": "F 84%, Se 15%", "motion": "stretches Se–F antisymmetrically"}, {"frequency_cm-1": 557, "symmetry": "Ag", "relative_intensity": null, "raman_active": true, "kinetic_energy": "F 77%, Se 23%", "motion": "stretches Se–F antisymmetrically"}, {"frequency_cm-1": 582, "symmetry": "Au (∥ b)", "relative_intensity": 0, "raman_active": false, "kinetic_energy": "F 68%, Se 32%", "motion": "stretches Se–F antisymmetrically"}, {"frequency_cm-1": 627, "symmetry": "Au (∥ b)", "relative_intensity": 7, "raman_active": false, "kinetic_energy": "F 82%, Se 18%", "motion": "stretches Se–F"}, {"frequency_cm-1": 632, "symmetry": "Bu (⊥ b)", "relative_intensity": 22, "raman_active": false, "kinetic_energy": "F 85%, Se 15%", "motion": "stretches Se–F"}, {"frequency_cm-1": 639, "symmetry": "Ag", "relative_intensity": null, "raman_active": true, "kinetic_energy": "F 81%, Se 19%", "motion": "stretches Se–F"}, {"frequency_cm-1": 650, "symmetry": "Bg", "relative_intensity": null, "raman_active": true, "kinetic_energy": "F 81%, Se 19%", "motion": "stretches Se–F"}]}, "ground_state": {"method": "r²SCAN+rVV10", "program": "dft", "energy_above_hull_meV_per_atom": 0, "magnetic_order": "none"}, "notes_on_the_results": {"notes": ["The Born charges, as means over directions and each element's atoms, are 2.83 for Ba, 4.07 for Se and −1.10 for F. A line's dipole needn't follow from the mean Born charges, since their principal values run from 2.74 to 4.83 for Se and from −2.46 to −0.43 for F."]}, "run_times": {"this_property": ["r²SCAN+rVV10 finite-difference Γ-point phonons with their ground state (26 atoms, 36 k-points): 4.8 min on 16 vCPUs (Intel Xeon).", "r²SCAN DFPT permittivity and Born charges with their ground state (26 atoms, 36 k-points, further k-points of its own for the field's response): 18 s on 16 vCPUs (AMD EPYC).", "Together these used 81 vCPU-minutes."]}}